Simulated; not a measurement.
{"material": "Pm-3m Ni₃Si(110) on R-3m CuAlO₂(01-12)", "family": "metals on semiconductors and insulators", "design": {"substrate": "CuAlO2", "film": "Ni3Si", "fit": 1}, "method": "One abrupt interface between two stoichiometric slabs in vacuum, at 0 K, with the film strained to the substrate. Indices are on the axes of each space group's standard setting. Each crystal was relaxed beforehand in r²SCAN+rVV10 in VASP. The learned potential PET-MAD ranked its faces and endings, and with D3 chose the arrangement, and but for magnetic metals and some other magnets set the film's thinning and inner displacements and each slab's far face, which DFT holds as they are. r²SCAN+rVV10 in our DFT code (PAW, 480 eV, dipole correction) relaxed up to 6 Å on each side of the interface, and the same atoms of each slab alone, for up to three pairs of endings. The values are those of the pair with the highest work of separation less the cost of its two cuts, which is the potential's less what the bare slabs gain in DFT. Band edges are those of the unstrained bulk crystals in HSE06, plus any spin–orbit shift from r²SCAN in VASP, lined up by the atoms' potentials in each slab's middle, and followed to the interface along any field there.", "check_against_measurements": {"summary": "The barriers were compared with published measurements on 249 pairs, whatever face was measured and with a pair's two barriers related by its measured gap, and were 0.45 eV off for electrons and 0.53 for holes (root mean square), with the largest misses on wide gaps. Their differences between two substrates under one metal beat predicting none, though for electrons only narrowly without the gaps of over 5 eV, but those between two metals on one substrate didn't: they were 0.44 eV off against 0.38, though 70% of those measured at 0.2 eV or more had the right sign. The works were compared with those of 62 pairs, mostly from liquid drops on ceramics or glass and then raised by 28% (the median by which the solid metals' calculated surface energies exceed their liquids' measured surface tensions), and were 0.76 J/m² too high on average, most of all on nitrides, SiC and diamond, and their differences were worse than predicting none (1.04 against 0.54 J/m²). The dipole is unchecked. Where two metals' barriers were calculated to differ by 0.65 eV or more, the measured difference was typically a third of that, so a ranking of metals is the calculation's, and may not hold in real contacts. The 25 electron barriers that were calculated at 0.6 eV or less, with 1.5 eV or more for holes, were 0.5 eV too low on average. About a fifth of the library was added after this comparison: most of its magnets, ordered alloys and semimetals, every crystal of over 24 atoms, and those with Pr, Nd or a noble gas. Eleven electron barriers with those metals, seven of them Cr's, were then 0.77 eV off, or 0.43 without Cr on BN, which was 2.2 eV too low. Three more were stopped unfinished.", "properties": {"electron barrier": {"bar": "missed, with an error in a change of substrate of 0.63 eV, against a bar of 0.40 and 1.31 for predicting no change", "least_change_taken_as_resolved": "0.65 eV"}, "hole barrier": {"bar": "missed, with an error in a change of substrate of 0.80 eV, against a bar of 0.40 and 1.71 for predicting no change", "least_change_taken_as_resolved": "0.8 eV"}}, "failed": {"a barrier's change between two metals on one substrate": "an error of 0.44 eV, against a bar of 0.40 and 0.38 for predicting no change", "work of separation": "an error in a change of 1.04 J/m², against a bar of 0.45 and 0.54 for predicting no change"}}, "known_limit": "Against measurements of liquid metals on crystals with a gap, this method's works of separation did worse than predicting no change. They are those of ideal, clean faces, and can be many times the measured ones, above all on diamond, SiC and nitrides. Our DFT code often warns that a k-mesh, which is shifted off Γ, lacks the crystal's symmetry. For 107 bulk crystals with that warning, the HSE06 gaps were within 0.1 eV of VASP's. Its effect on the slabs is untested.", "warnings": ["Nothing tests how far the two crystals would react in time, or whether this interface could be grown. Other faces, endings or oxygen contents can give very different values."], "substrate": {"formula": "CuAlO2", "space_group": "R-3m", "lattice_lengths_A": [2.834, 2.834, 16.945], "face": "(01-12)", "cells_in_the_ending": 1, "outer_planes_before_relaxing": "O, CuAl at 0.5 Å, O at 1.0 Å, O at 2.4 Å", "on_the_relaxed_bare_face": "each element's outermost atom lies at a depth of 0.0 Å for O, 0.5 Å for Cu and 0.6 Å for Al", "hse06_gap_eV": 3.5, "r2scan_rvv10_gap_without_spin_orbit_coupling_eV": 2.24, "spin_orbit_coupling_included": true, "bare_ionisation_energy_eV": 5.93, "bare_electron_affinity_eV": 2.43}, "film": {"formula": "Ni3Si", "space_group": "Pm-3m", "lattice_lengths_A": [3.458, 3.458, 3.458], "face": "(110)", "cells_in_the_ending": 1, "outer_planes_before_relaxing": "Ni₂, NiSi at 1.2 Å, Ni₂ at 2.4 Å", "on_the_relaxed_bare_face": "each element's outermost atom lies at a depth of 0.0 Å for Ni and 1.1 Å for Si", "note": "The lattice lengths are the unstrained crystal's, and the bare levels the strained film's.", "bare_work_function_eV": 4.53}, "fit": "3 cells of Ni₃Si(110) on 3 of CuAlO₂(01-12), with [1-11] along [01-1-1], in 50.0 Å² and 156 atoms; the film is strained by +0.4% and −1.8% in the plane and +0.7% along its normal", "values": {"electron_barrier_eV": 1.45, "hole_barrier_eV": 2.05, "work_of_separation_J_per_m2": 1.62, "shortest_distance_across_A": 2.02, "interface_dipole_eV": 0.65}, "standard_errors": {}, "definitions": {"electron_barrier_eV": "The substrate's conduction edge less the Fermi level.", "hole_barrier_eV": "The Fermi level less the substrate's valence edge.", "work_of_separation_J_per_m2": "The energy to part the interface into two relaxed slabs, with the film still strained.", "shortest_distance_across_A": "The shortest distance between an atom of the substrate and one of the film.", "interface_dipole_eV": "How far joining raises the film's levels against the substrate's, from where a common vacuum level puts them."}, "search": ["the learned potential PET-MAD, with D3's dispersion, relaxed 32 placings of 3 pairs of endings, and has a work of separation of 1.69 J/m² for this one", "CuAlO₂ ends, before relaxing and in one cell of its face, in O, CuAl at 0.5 Å, O at 1.0 Å, O at 2.4 Å", "Ni₃Si ends, before relaxing and in one cell of its face, in Ni₂, NiSi at 1.2 Å, Ni₂ at 2.4 Å"], "other_endings": ["in the same DFT with Ni₃Si ending in NiSi, Ni₂ at 1.2 Å, NiSi at 2.4 Å, which ranks 0.41 J/m² behind: electron barrier 1.60 eV, hole barrier 1.90 eV, dipole +0.64 eV and work of separation 1.20 J/m², with a bare work function of 4.68 eV for Ni₃Si and Si–O nearest across (its joined cell's furthest atom, of Cu, moved 1.30 Å; less sure, for a rearranged joined cell and the start of a reaction or of mixing)", "in the same DFT with Ni₃Si ending in Ni, NiSi at 1.2 Å, Ni₂ at 2.4 Å (the cut goes through a plane of Ni₂, and leaves it partly filled, with Ni), which ranks 0.42 J/m² behind: electron barrier 1.39 eV, hole barrier 2.11 eV, dipole +0.14 eV and work of separation 1.46 J/m², with a bare work function of 3.97 eV for Ni₃Si and Ni–O nearest across (its joined cell's furthest atom, of Ni, moved 0.68 Å)"], "bonding": "shortest distance across 2.02 Å (Ni–O, the film's atom first); contacts within 1.17 times their covalent radii and 0.7 Å of both atoms' shortest: Ni–O 8.0 per nm² at 2.02–2.18 Å, Ni–Cu 8.0 per nm² at 2.45–2.64 Å, Ni–Al 4.0 per nm² at 2.49–2.51 Å", "structure": {"cell_A": [[0.0, 5.881, 0.0], [-8.503, 0.0, 0.0], [0.0, 0.0, 43.2]], "symbols": "O Cu Al O O Cu Al O O Cu Al O O Cu Al O O Cu Al O O Cu Al O O Cu Al O O Cu Al O O Cu Al O O Cu Al O O Cu Al O O Cu Al O O Cu Al O O Cu Al O O Cu Al O O Cu Al O O Cu Al O O Cu Al O O Cu Al O O Cu Al O O Cu Al O O Cu Al O O Cu Al O O Cu Al O Ni Si Ni Ni Ni Si Ni Ni Ni Si Ni Ni Ni Si Ni Ni Ni Si Ni Ni Ni Si Ni Ni Ni Si Ni Ni Ni Si Ni Ni Ni Si Ni Ni Ni Si Ni Ni Ni Si Ni Ni Ni Si Ni Ni Ni Si Ni Ni Ni Si Ni Ni Ni Si Ni Ni", "substrate_atoms": 96, "positions_from_the_learned_potential_A": [[-4.25, 2.82, 6.53], [-4.25, 1.03, 7.01], [-5.67, 3.79, 7.09], [-4.25, 5.09, 7.44], [-5.67, 3.54, 8.92], [-5.67, 1.75, 9.4], [-4.25, 4.71, 9.37], [-5.67, 5.85, 9.87], [-4.25, 4.25, 11.22], [-4.25, 2.47, 11.73], [-5.67, 5.41, 11.73], [-4.25, 0.68, 12.25], [-5.67, 4.94, 13.57], [-5.67, 3.15, 14.09], [-4.25, 0.21, 14.09], [-5.67, 1.36, 14.61], [-4.25, 5.62, 15.93], [-4.25, 3.83, 16.45], [-5.67, 0.89, 16.45], [-4.25, 2.04, 16.96], [-5.67, 0.42, 18.29], [-5.67, 4.51, 18.8], [-4.25, 1.57, 18.8], [-5.67, 2.73, 19.32], [-4.25, 1.13, 20.67], [-4.24, 5.24, 21.17], [-5.66, 2.29, 21.14], [-4.24, 3.45, 21.67], [-5.67, 1.89, 23.03], [-5.63, 0.1, 23.48], [-4.27, 3.05, 23.52], [-5.7, 4.2, 23.94], [-1.42, 2.82, 6.53], [-1.42, 1.03, 7.01], [-2.83, 3.79, 7.09], [-1.42, 5.09, 7.44], [-2.84, 3.54, 8.92], [-2.83, 1.75, 9.4], [-1.42, 4.71, 9.37], [-2.83, 5.85, 9.87], [-1.42, 4.25, 11.22], [-1.42, 2.47, 11.73], [-2.83, 5.41, 11.73], [-1.42, 0.68, 12.25], [-2.83, 4.94, 13.57], [-2.83, 3.15, 14.09], [-1.42, 0.21, 14.09], [-2.83, 1.36, 14.61], [-1.42, 5.62, 15.93], [-1.42, 3.83, 16.45], [-2.83, 0.89, 16.45], [-1.42, 2.04, 16.96], [-2.83, 0.42, 18.29], [-2.83, 4.51, 18.8], [-1.42, 1.57, 18.8], [-2.83, 2.73, 19.33], [-1.42, 1.11, 20.67], [-1.42, 5.21, 21.18], [-2.83, 2.28, 21.17], [-1.41, 3.42, 21.7], [-2.85, 1.85, 23.03], [-2.88, 0.09, 23.67], [-1.41, 2.97, 23.55], [-2.82, 4.1, 24.1], [-7.09, 2.82, 6.53], [-7.09, 1.03, 7.01], [-0.0, 3.79, 7.09], [-7.09, 5.09, 7.44], [-0.0, 3.54, 8.92], [-8.5, 1.75, 9.4], [-7.09, 4.71, 9.37], [-0.0, 5.85, 9.87], [-7.09, 4.25, 11.22], [-7.09, 2.47, 11.73], [0.0, 5.41, 11.73], [-7.09, 0.68, 12.25], [-8.5, 4.94, 13.57], [0.0, 3.15, 14.09], [-7.09, 0.21, 14.09], [0.0, 1.36, 14.61], [-7.09, 5.62, 15.93], [-7.09, 3.83, 16.45], [-8.5, 0.89, 16.45], [-7.09, 2.04, 16.96], [0.0, 0.42, 18.29], [0.0, 4.51, 18.8], [-7.09, 1.57, 18.8], [-0.0, 2.72, 19.33], [-7.08, 1.12, 20.66], [-7.09, 5.22, 21.13], [-0.01, 2.25, 21.16], [-7.1, 3.43, 21.63], [-8.48, 1.78, 23.03], [-0.03, 0.04, 23.75], [-7.08, 3.05, 23.44], [-8.49, 4.04, 24.04], [-1.35, 3.2, 36.67], [-8.44, 5.16, 36.57], [-0.65, 1.24, 35.54], [-2.06, 5.16, 35.54], [-8.44, 5.16, 34.24], [-1.35, 3.2, 34.29], [-2.06, 5.16, 33.05], [-0.64, 1.24, 33.05], [-1.35, 3.2, 31.83], [-8.44, 5.16, 31.83], [-0.64, 1.23, 30.62], [-2.06, 5.16, 30.62], [-8.44, 5.14, 29.38], [-1.35, 3.2, 29.42], [-2.06, 5.19, 28.2], [-0.6, 1.24, 28.2], [-1.35, 3.21, 27.09], [-8.43, 5.23, 26.93], [-0.75, 1.29, 25.78], [-2.02, 5.18, 25.82], [-4.18, 5.16, 36.67], [-2.77, 1.24, 36.57], [-3.48, 3.2, 35.54], [-4.89, 1.24, 35.54], [-2.77, 1.24, 34.24], [-4.18, 5.16, 34.29], [-4.89, 1.24, 33.05], [-3.47, 3.2, 33.05], [-4.18, 5.16, 31.83], [-2.77, 1.24, 31.83], [-3.48, 3.2, 30.62], [-4.9, 1.24, 30.6], [-2.77, 1.25, 29.38], [-4.19, 5.16, 29.39], [-4.92, 1.25, 28.16], [-3.5, 3.19, 28.19], [-4.19, 5.15, 27.01], [-2.78, 1.23, 26.89], [-3.39, 3.2, 25.83], [-4.82, 1.22, 25.72], [-7.02, 1.24, 36.67], [-5.6, 3.2, 36.57], [-6.31, 5.16, 35.54], [-7.72, 3.2, 35.54], [-5.6, 3.2, 34.24], [-7.02, 1.24, 34.29], [-7.73, 3.2, 33.05], [-6.31, 5.16, 33.05], [-7.02, 1.24, 31.83], [-5.6, 3.2, 31.83], [-6.31, 5.17, 30.59], [-7.72, 3.19, 30.6], [-5.6, 3.21, 29.39], [-7.01, 1.23, 29.36], [-7.67, 3.18, 28.15], [-6.34, 5.17, 28.12], [-7.02, 1.24, 26.81], [-5.59, 3.15, 26.85], [-6.24, 5.05, 25.71], [-7.88, 3.3, 25.8]], "relaxed_positions_A": [[-4.25, 2.82, 6.53], [-4.25, 1.03, 7.01], [-5.67, 3.79, 7.09], [-4.25, 5.09, 7.44], [-5.67, 3.54, 8.92], [-5.67, 1.75, 9.4], [-4.25, 4.71, 9.37], [-5.67, 5.85, 9.87], [-4.25, 4.25, 11.22], [-4.25, 2.47, 11.73], [-5.67, 5.41, 11.73], [-4.25, 0.68, 12.25], [-5.67, 4.94, 13.57], [-5.67, 3.15, 14.09], [-4.25, 0.21, 14.09], [-5.67, 1.36, 14.61], [-4.25, 5.62, 15.93], [-4.25, 3.83, 16.45], [-5.67, 0.89, 16.45], [-4.25, 2.04, 16.96], [-5.67, 0.42, 18.29], [-5.67, 4.51, 18.8], [-4.25, 1.57, 18.8], [-5.67, 2.73, 19.31], [-4.25, 1.13, 20.66], [-4.25, 5.23, 21.17], [-5.66, 2.29, 21.14], [-4.24, 3.44, 21.67], [-5.68, 1.87, 23.02], [-5.63, 0.09, 23.49], [-4.27, 3.04, 23.52], [-5.7, 4.18, 23.93], [-1.42, 2.82, 6.53], [-1.42, 1.03, 7.01], [-2.83, 3.79, 7.09], [-1.42, 5.09, 7.44], [-2.84, 3.54, 8.92], [-2.83, 1.75, 9.4], [-1.42, 4.71, 9.37], [-2.83, 5.85, 9.87], [-1.42, 4.25, 11.22], [-1.42, 2.47, 11.73], [-2.83, 5.41, 11.73], [-1.42, 0.68, 12.25], [-2.83, 4.94, 13.57], [-2.83, 3.15, 14.09], [-1.42, 0.21, 14.09], [-2.83, 1.36, 14.61], [-1.42, 5.62, 15.93], [-1.42, 3.83, 16.45], [-2.83, 0.89, 16.45], [-1.42, 2.04, 16.96], [-2.83, 0.42, 18.29], [-2.83, 4.51, 18.8], [-1.42, 1.57, 18.8], [-2.83, 2.73, 19.32], [-1.42, 1.11, 20.66], [-1.42, 5.21, 21.18], [-2.83, 2.28, 21.17], [-1.41, 3.42, 21.69], [-2.84, 1.84, 23.02], [-2.87, 0.07, 23.67], [-1.4, 2.97, 23.53], [-2.8, 4.07, 24.11], [-7.09, 2.82, 6.53], [-7.09, 1.03, 7.01], [-0.0, 3.79, 7.09], [-7.09, 5.09, 7.44], [-0.0, 3.54, 8.92], [-8.5, 1.75, 9.4], [-7.09, 4.71, 9.37], [-0.0, 5.85, 9.87], [-7.09, 4.25, 11.22], [-7.09, 2.47, 11.73], [0.0, 5.41, 11.73], [-7.09, 0.68, 12.25], [-8.5, 4.94, 13.57], [0.0, 3.15, 14.09], [-7.09, 0.21, 14.09], [0.0, 1.36, 14.61], [-7.09, 5.62, 15.93], [-7.09, 3.83, 16.45], [-8.5, 0.89, 16.45], [-7.09, 2.04, 16.96], [0.0, 0.42, 18.29], [0.0, 4.51, 18.8], [-7.09, 1.57, 18.8], [-0.0, 2.73, 19.32], [-7.08, 1.12, 20.65], [-7.09, 5.21, 21.13], [-0.01, 2.25, 21.16], [-7.1, 3.43, 21.62], [-8.48, 1.79, 23.02], [-0.03, 0.04, 23.72], [-7.08, 3.04, 23.44], [-8.49, 4.04, 24.02], [-1.35, 3.19, 36.71], [-8.44, 5.15, 36.61], [-0.65, 1.23, 35.58], [-2.06, 5.15, 35.58], [-8.44, 5.15, 34.28], [-1.35, 3.19, 34.32], [-2.06, 5.15, 33.09], [-0.64, 1.23, 33.09], [-1.35, 3.19, 31.87], [-8.44, 5.15, 31.87], [-0.64, 1.22, 30.65], [-2.07, 5.15, 30.65], [-8.44, 5.13, 29.41], [-1.35, 3.19, 29.45], [-2.07, 5.18, 28.22], [-0.6, 1.24, 28.21], [-1.35, 3.22, 27.12], [-8.44, 5.22, 26.96], [-0.77, 1.28, 25.8], [-2.06, 5.17, 25.85], [-4.19, 5.15, 36.71], [-2.77, 1.23, 36.61], [-3.48, 3.19, 35.58], [-4.89, 1.23, 35.58], [-2.77, 1.23, 34.28], [-4.18, 5.15, 34.32], [-4.9, 1.23, 33.09], [-3.48, 3.19, 33.09], [-4.19, 5.15, 31.87], [-2.77, 1.23, 31.87], [-3.48, 3.19, 30.65], [-4.9, 1.23, 30.64], [-2.77, 1.24, 29.41], [-4.2, 5.15, 29.42], [-4.94, 1.23, 28.19], [-3.5, 3.17, 28.21], [-4.19, 5.13, 27.04], [-2.79, 1.22, 26.95], [-3.37, 3.18, 25.84], [-4.81, 1.2, 25.75], [-7.02, 1.23, 36.71], [-5.6, 3.19, 36.61], [-6.32, 5.15, 35.58], [-7.73, 3.19, 35.58], [-5.6, 3.19, 34.28], [-7.02, 1.23, 34.32], [-7.73, 3.19, 33.09], [-6.31, 5.15, 33.09], [-7.02, 1.23, 31.87], [-5.6, 3.19, 31.87], [-6.32, 5.16, 30.63], [-7.73, 3.18, 30.63], [-5.6, 3.21, 29.41], [-7.02, 1.22, 29.39], [-7.66, 3.16, 28.16], [-6.35, 5.16, 28.14], [-7.02, 1.22, 26.79], [-5.59, 3.12, 26.89], [-6.21, 5.03, 25.73], [-7.89, 3.29, 25.8]], "largest_force_eV_per_A": 0.04}, "run_times": ["structure search with the learned potential PET-MAD and D3 (156 atoms): 400 s on 16 vCPUs (AMD EPYC).", "r²SCAN+rVV10 potentials and edges of a bulk crystal in our DFT code (4 atoms): 5 s on 16 vCPUs (AMD EPYC).", "HSE06 band edges of a bulk crystal in our DFT code (4 atoms): 6 s on 16 vCPUs (AMD EPYC).", "r²SCAN+rVV10 relaxation of a slab in our DFT code, 7 runs (60 to 156 atoms): 48 to 616 s each on 16 vCPUs (AMD EPYC).", "r²SCAN+rVV10 single point of a slab in our DFT code, 7 runs (60 to 156 atoms): 60 to 623 s each on 16 vCPUs (AMD EPYC, Intel Xeon)."]}